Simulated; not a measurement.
{"formula": "Y3Ir2Ge4", "space_group": "C2/m", "property": "orbital make-up of the electronic states", "method": {"name": "r²SCAN, with Löwdin's projections of the states", "program": "our DFT code", "known_error": "In our tests on 61 crystals, our DFT code and VASP agreed within 0.05 eV on a centre and 1 point on a share nine times in ten, but another choice of orbitals often changes a share by 10 to 60% of itself, and typically moves a centre by 0.1 eV, or by 0.3 for an early metal's d and 0.7 for a metal's p."}, "notes": ["Our DFT code projects the states on free atoms' orbitals, made orthogonal by Löwdin's method, and our own script averages over energy, so counts and shares are approximate.", "A shell's centre is the mean energy of the middle 80% of its filled states, over all its element's atoms, and its marks are the means around their 10% and 90% points. Its count includes its share of the bonds, so a formally empty shell has one too.", "Energies are from the Fermi level, and states are counted down to −12 eV, or −17 for Y 4d, Ge 4s and Ge 4p. A shell may have gaps between its marks, so its centre is a mean and needn't be a level. Weight in a distant band can pull a mark far out, and the centre too.", "Densities of states are of both spins, and are converged to about 5%, except beside narrow peaks and in dips. Those at the Fermi level are averaged over about 0.1 eV, so beside a steep edge they take in its tail.", "The rest of the states lies in shells that aren't named, such as most elements' outer s, or in no orbital, as between the atoms. Most metals' empty p shells aren't projected on, so their neighbours' counts and shares take in part of that weight.", "The d shell of Y is wide enough to take in part of the neighbours' states, so its weight in the filled states and at the Fermi level can be too high.", "These states are calculated without spin–orbit coupling, which would split Ir 5d."], "structure": {"cell": {"a": 10.796, "b": 4.275, "c": 8.161, "beta": 109.05}, "sites": [["Y", "2a", 0, 0, 0], ["Y", "4i", 0.3763, 0, 0.3019], ["Ir", "4i", 0.3119, 0, 0.6332], ["Ge", "4i", 0.089, 0, 0.3983], ["Ge", "4i", 0.2906, 0, 0.9252]], "relaxed_in": "r²SCAN", "starting_structure": "a guess, made by putting other elements into a known structure and scaling its cell"}, "values": {"filled_shells": {"Y 4d": {"electrons_per_atom": 2.1, "centre_eV": -2.78, "lower_mark_eV": -8.2, "upper_mark_eV": -0.4}, "Ir 5d": {"electrons_per_atom": 8.1, "centre_eV": -3.27, "lower_mark_eV": -5.4, "upper_mark_eV": -1.3}, "Ge 4s": {"electrons_per_atom": 1.4, "centre_eV": -9.27, "lower_mark_eV": -10.8, "upper_mark_eV": -4.4}, "Ge 4p": {"electrons_per_atom": 2.9, "centre_eV": -3.5, "lower_mark_eV": -6.3, "upper_mark_eV": -1.0}}, "states_at_the_fermi_level_per_eV_per_atom": 0.43, "mean_states_per_eV_per_atom_in_ranges_from_the_fermi_level": {"−1.5 to 0 eV": 0.47, "−0.3 to 0 eV": 0.43, "0 to 0.3 eV": 0.4, "0 to 1.5 eV": 0.46}, "shares_at_the_fermi_level_percent": {"Y 4d": 51, "Ir 5d": 21, "Ge 4p": 20, "Ge 4s": 2, "the rest": 6}, "states_at_the_fermi_level_per_eV_per_atom_of_its_element": {"Y 4d": 0.66, "Ir 5d": 0.42, "Ge 4s": 0.021, "Ge 4p": 0.19}}, "ground_state": {"method": "r²SCAN", "program": "our DFT code", "energy_above_hull_meV_per_atom": 45, "magnetic_order": "none"}, "notes_on_the_results": {"notes": ["Within 1.5 eV of the Fermi level the density of states, per eV and atom and averaged over about 0.1 eV, is highest (0.59) at the lower end of that range. Within 1.5 eV of the Fermi level it is lowest (0.32) at +0.75 eV."]}, "run_times": {"this_property": ["Our DFT code, r²SCAN single point with density of states (9 atoms, 405 k-points, 2,601-point k-mesh for the density of states): 49 s on 16 vCPUs (AMD EPYC)."]}}